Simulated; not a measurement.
{"formula": "SnP7", "space_group": "P2_1/c", "property": "relaxed structure and formation energy", "method": {"name": "r²SCAN", "program": "dft", "known_error": "On compounds other than oxides and halides in our tests, it missed measured formation enthalpies by 0.06 eV per atom and volumes by 1.6% on average. Its competing phases and elements may have used any of our builds. Put on one zero, their energies agreed within 0.13 meV per atom in nine of ten, but about one magnetic run in fifty ended in another state."}, "notes": ["A learned potential took the relaxation's first steps, and DFT finished it. No distortion of lower symmetry was looked for, except any that an order of spins or orbitals brings, so the crystal may be unstable against one.", "The values with spin–orbit coupling rest on a further run, with no atom moved. All the others leave it out.", "The hull is built from a list of measured and predicted phases of these elements, in the same method. Most of those were relaxed by a learned potential and then loosely by DFT, which in a few left the potential's cell as it was.", "A label such as P1 counts that element's sites, in the structure's order.", "The formation energy is relative to grey Sn and black P (measured enthalpies usually start from red P or else from white P, which lies higher).", "Our list of phases has no other structure of this formula, so none was compared."], "structure": {"cell": {"a": 9.748, "b": 6.763, "c": 12.734, "beta": 122.23}, "sites": [["Sn", "4e", 0.1815, 0.031, 0.4214], ["P", "4e", 0.0414, 0.0901, 0.8202], ["P", "4e", 0.0532, 0.0876, 0.0866], ["P", "4e", 0.2673, 0.5813, 0.4038], ["P", "4e", 0.2932, 0.5581, 0.6882], ["P", "4e", 0.3619, 0.0701, 0.801], ["P", "4e", 0.3988, 0.0803, 0.0878], ["P", "4e", 0.4052, 0.1147, 0.3617]], "relaxed_in": "r²SCAN", "before_relaxation": {"source": "a guess, made by putting other elements into another crystal's structure, and relaxing or resizing it with learned potentials", "space_group": "P2_1/c", "cell": {"a": 9.788, "b": 6.796, "c": 12.705, "beta": 123.04}, "sites": [["Sn", "4e", 0.1923, 0.0245, 0.4277], ["P", "4e", 0.0398, 0.0946, 0.8203], ["P", "4e", 0.0518, 0.0871, 0.0868], ["P", "4e", 0.2651, 0.5782, 0.4037], ["P", "4e", 0.2949, 0.5539, 0.69], ["P", "4e", 0.3591, 0.0676, 0.7992], ["P", "4e", 0.4003, 0.0799, 0.0893], ["P", "4e", 0.4078, 0.1205, 0.3631]]}}, "values": {"formation_energy_eV_per_atom": -0.001, "energy_above_hull_meV_per_atom": 27, "cohesive_energy_eV_per_atom": 3.37, "band_gap_eV": 0.71, "gap_is_direct": false, "least_direct_gap_eV": 1.06, "density_g_per_cm3": 3.14, "volume_Å3_per_atom": 22.19, "magnetic_order": "none", "formation_energy_with_spin_orbit_eV_per_atom": 0.001, "band_gap_with_spin_orbit_eV": 0.71, "least_direct_gap_with_spin_orbit_eV": 1.05, "dimensions_of_bonding": 3, "is_polar": false, "nearest_neighbours_Å": {"P–P": 2.2, "Sn–P": 2.73}, "neighbours": {"Sn": "5 P at 2.73 to 3.33 Å [1 more P at 3.60 Å]", "P1": "2 P at 2.20 and 2.21 Å (93° apart) and 2 Sn at 2.78 and 2.87 Å", "P2, P4 and P5": "3 P at 2.21 to 2.23 Å", "P3 and P6": "3 P at 2.20 to 2.26 Å and 1 Sn at 3.19 to 3.33 Å", "P7": "2 P at 2.21 and 2.23 Å (105° apart) and 1 Sn at 2.73 Å"}, "lowest_mixture_of_other_formulas": [{"formula": "P", "space_group": "P2/c", "share_of_atoms": 0.75, "formation_energy_eV_per_atom": -0.02, "lies_below_the_elements_reference": true}, {"formula": "SnP", "space_group": "P-3", "share_of_atoms": 0.25, "formation_energy_eV_per_atom": -0.053, "structure_is_from": "our own calculations"}], "energy_above_that_mixture_meV_per_atom": 27}, "notes_on_the_results": {"notes": ["Through its 5 P, Sn shares corners with 2 Sn (Sn–P–Sn 132°).", "The relaxed crystal is itself among the listed phases, one built by analogy with a form of PbP₇.", "No moments survive from a start with parallel spins.", "The band gap is indirect, from the zone-boundary point k = (0.5, 0, 0) to a point near k = (0, 0.3, 0). The least direct gap lies at a point near k = (0.13, 0, 0.04). Here k is in the reciprocal axes of the conventional cell.", "At its size, the gap in r²SCAN is typically 20 to 40% too narrow, by our tests, and can be under half the real one."]}, "run_times": {"relaxation_and_ground_state": ["The learned potential PET-MAD, first guess at the structure, which DFT may not use (32 atoms): 12 s on 4 vCPUs (AMD EPYC).", "r²SCAN single point, 3 runs (32 atoms): from 7 s (24 k-points) to 13 s (60 k-points) on 16 vCPUs (AMD EPYC), summing to 31 s.", "r²SCAN relaxation (32 atoms, 32 k-points, 7 steps): 24 s on 16 vCPUs (AMD EPYC).", "r²SCAN single point with band energies, 4 runs (32 atoms, 36 k-points): from 12 s (bands at 11 k-points) to 28 s (bands at 75 k-points) on 16 vCPUs, summing to 82 s.", "r²SCAN+SOC single point with band energies (32 atoms, 24 k-points, bands at 15 k-points): 39 s on 16 vCPUs (AMD EPYC).", "Together these used 48 vCPU-minutes."]}}